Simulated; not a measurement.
{"series": "Selective deposition: WOCl₄ [tetrachlorooxotungsten] on a layer of each inhibitor on bare TiN(100)", "what_changes": "the inhibitor", "about": "These values are gathered from the members' own records, and the series may have further members that aren't given here. A pair of members is compared in the methods that have both. The methods disagree on it if two put it in opposite orders, each by more than any stated margin, and it's otherwise too close to tell if one is within that margin. Signs are counted likewise. A percentage is null where the mean size is within the margin. Agreement between methods doesn't show that they're right.", "quantities": [{"quantity": "the whole precursor's adsorption energy on the full layer, in eV", "methods_and_checks": ["Plane-wave PAW DFT on slabs in the DFT code. Learned potentials proposed the structures, r²SCAN+rVV10 converged them, and any other method is a single point on those. Energies have no zero-point terms. Each member has the fastest of its searched reactions, by transition-state theory at 250 °C and 10 Pa, so the sort can change along the series. A product can fall back until its by-product leaves, or until a further step uses it up, which is assumed to take a second. An H atom that splits off an arriving molecule on a metal is assumed not to return. The layer is one packing in a small periodic cell, on an ideal slab, and a missing molecule repeats in every cell. A real layer has a range of gaps, and boundaries and dirt, and can spread aside to make room. A co-reactant can also change it, as by hydrolysing a silane's remaining ligands. So these numbers don't say whether a real film grows. No barrier in a layer has been checked against a measurement. Forty cases on layers were searched again, from another seed and with twice the effort. In r²SCAN+rVV10, 76 bound states moved by 0.06 eV on average (5% of the binding), and three were lower by 0.2 to 0.9 eV. 126 reactions' tops moved by 0.15 eV (13% of their mean distance from the gas's level): 12 were lower by 0.2 to 1.3 eV, and 14 higher by 0.2 to 1.0. So the fastest rate at 250 °C moved over a hundredfold on 17 of 75 faces. Both searches share their potentials and their rules for sites, and can miss the same path. These are calculated steps on ideal slabs, and no forecast of whether or where a film grows, even where the methods agree. A rule that we built on such steps called 22 of 50 published cases of selective deposition rightly (44%), where always saying “no selectivity” gets 25."], "members": [{"member": "BuSH [butanethiol]", "note": "It's held by a transfer of charge, with no bond, and so this depends on its coverage.", "r²SCAN+rVV10": -0.78, "rev-vdW-DF2": -0.65, "optB88-vdW": -0.84}, {"member": "aniline", "note": "It's held by a transfer of charge, with no bond, and so this depends on its coverage.", "r²SCAN+rVV10": -0.97, "rev-vdW-DF2": -0.79, "optB88-vdW": -1.01}], "agreement": {"margin": 0.1, "all methods": {"on_each_member's_sign": {"agree": 2, "disagree": 0}, "on_each_pair's_order": {"agree": 1, "disagree": 0}}, "rev-vdW-DF2 against r²SCAN+rVV10": {"on_each_member's_sign": {"agree": 2, "disagree": 0}, "on_each_pair's_order": {"agree": 1, "disagree": 0}, "mean_difference": 0.155, "mean_absolute_difference_as_percent_of_the_mean_size": 17.7, "mean_absolute_difference_in_changes_between_members_as_percent_of_their_mean_size": 26.3}, "optB88-vdW against r²SCAN+rVV10": {"on_each_member's_sign": {"agree": 2, "disagree": 0}, "on_each_pair's_order": {"agree": 1, "disagree": 0}, "mean_difference": -0.05, "mean_absolute_difference_as_percent_of_the_mean_size": 5.7, "mean_absolute_difference_in_changes_between_members_as_percent_of_their_mean_size": 10.5}}}, {"quantity": "the energy of the fastest reaction's top on the full layer, from the reactants, in eV"}, {"quantity": "the whole precursor's adsorption energy on the layer with one molecule missing, in eV", "methods_and_checks": ["Plane-wave PAW DFT on slabs in the DFT code. Learned potentials proposed the structures, r²SCAN+rVV10 converged them, and any other method is a single point on those. Energies have no zero-point terms. Each member has the fastest of its searched reactions, by transition-state theory at 250 °C and 10 Pa, so the sort can change along the series. A product can fall back until its by-product leaves, or until a further step uses it up, which is assumed to take a second. An H atom that splits off an arriving molecule on a metal is assumed not to return. The layer is one packing in a small periodic cell, on an ideal slab, and a missing molecule repeats in every cell. A real layer has a range of gaps, and boundaries and dirt, and can spread aside to make room. A co-reactant can also change it, as by hydrolysing a silane's remaining ligands. So these numbers don't say whether a real film grows. No barrier in a layer has been checked against a measurement. Forty cases on layers were searched again, from another seed and with twice the effort. In r²SCAN+rVV10, 76 bound states moved by 0.06 eV on average (5% of the binding), and three were lower by 0.2 to 0.9 eV. 126 reactions' tops moved by 0.15 eV (13% of their mean distance from the gas's level): 12 were lower by 0.2 to 1.3 eV, and 14 higher by 0.2 to 1.0. So the fastest rate at 250 °C moved over a hundredfold on 17 of 75 faces. Both searches share their potentials and their rules for sites, and can miss the same path. These are calculated steps on ideal slabs, and no forecast of whether or where a film grows, even where the methods agree. A rule that we built on such steps called 22 of 50 published cases of selective deposition rightly (44%), where always saying “no selectivity” gets 25."], "members": [{"member": "BuSH [butanethiol]", "note": "It binds more strongly beyond a barrier to its entry. It's held by a transfer of charge, with no bond, and so this depends on its coverage.", "r²SCAN+rVV10": -0.96, "rev-vdW-DF2": -0.81, "optB88-vdW": -1.05}, {"member": "aniline", "r²SCAN+rVV10": -3.56, "rev-vdW-DF2": -3.03, "optB88-vdW": -3.31}], "agreement": {"margin": 0.1, "all methods": {"on_each_member's_sign": {"agree": 2, "disagree": 0}, "on_each_pair's_order": {"agree": 1, "disagree": 0}}, "rev-vdW-DF2 against r²SCAN+rVV10": {"on_each_member's_sign": {"agree": 2, "disagree": 0}, "on_each_pair's_order": {"agree": 1, "disagree": 0}, "mean_difference": 0.34, "mean_absolute_difference_as_percent_of_the_mean_size": 15.0, "mean_absolute_difference_in_changes_between_members_as_percent_of_their_mean_size": 14.6}, "optB88-vdW against r²SCAN+rVV10": {"on_each_member's_sign": {"agree": 2, "disagree": 0}, "on_each_pair's_order": {"agree": 1, "disagree": 0}, "mean_difference": 0.08, "mean_absolute_difference_as_percent_of_the_mean_size": 7.5, "mean_absolute_difference_in_changes_between_members_as_percent_of_their_mean_size": 13.1}}}]}